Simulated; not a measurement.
{"series": "Reactions with SiF2 in the gas: insertion, at a precursor's CH3", "what_changes": "the precursor, which may be a fragment of one or the product of its earlier exchanges, and may never have been made", "about": "These values are gathered from the members' own records, and the series may have further members that aren't given here. A pair of members is compared in the methods that have both. The methods disagree on it if two put it in opposite orders, each by more than any stated margin, and it's otherwise too close to tell if one is within that margin. Signs are counted likewise. A percentage is null where the mean size is within the margin. Agreement between methods doesn't show that they're right.", "quantities": [{"quantity": "the reaction's enthalpy at 298 K, in kJ/mol", "methods_and_checks": ["Single points in def2-TZVPD in PySCF, on ωB97X-D3(BJ) structures (or in a few cases ωB97X-V's) that the learned potential OrbMol-v2 proposed, with harmonic thermal terms. Each is one reaction of free molecules in the gas, which was listed by rule, and the pair may react faster in another way. Against measurements on small molecules, ωB97M-V missed three of our five marks. Its reaction enthalpies are off by 7 kJ/mol on average (8%) in 27 cases with no transition metal, which passed, and by 20 (24%) in 14 with one, which missed. Its 16 rates of abstraction are off threefold on average, which passed. Its 12 other rates are off twentyfold, and their changes between like cases by 106%, which missed. The worst are its only two of transition metals: Ti(NMe2)4 with NH3 is ten million times too slow, for no known reason, and Fe(CO)4 with H2, which changes spin, 20,000 times too fast. Its 20 activation energies are off by 7 kJ/mol (42%), which missed. In that order CCSD(T), which lacks that Ti case, is off by 6%, 16%, elevenfold, eightfold and 21%. Four more cases have no calculated rate. Nearly all the rates are of silanes and germanes, and none is of Mo, W, Ru, Rh or Ir, nor of an exchange between centres, a silylation, an addition to an oxo or a transfer of O."], "members": [{"member": "Al(CH3)2Cl + SiF2 → Al(SiF2CH3)(CH3)Cl", "ωB97M-V": -112.5, "PW6B95-D3(BJ)": -129.0, "PBE0-D3(BJ)": -145.9, "r²SCAN-D4": -146.1}, {"member": "Al(CH3)3 + SiF2 → Al(SiF2CH3)(CH3)2", "note": "Its own record has doubts.", "ωB97M-V": -116.0, "PW6B95-D3(BJ)": -132.2, "PBE0-D3(BJ)": -149.3, "r²SCAN-D4": -149.2}, {"member": "AlH(CH3)2 + SiF2 → AlH(SiF2CH3)(CH3)", "note": "Its own record has doubts.", "ωB97M-V": -113.8, "PW6B95-D3(BJ)": -129.9, "PBE0-D3(BJ)": -146.9, "r²SCAN-D4": -147.2}, {"member": "B(CH3)3 + SiF2 → CH3B(CH3)SiF2CH3", "ωB97M-V": -103.0, "PW6B95-D3(BJ)": -113.9, "PBE0-D3(BJ)": -129.6, "r²SCAN-D4": -134.4}, {"member": "Ga(CH3)3 + SiF2 → Ga(SiF2CH3)(CH3)2", "note": "Its own record has doubts.", "ωB97M-V": -144.6, "PW6B95-D3(BJ)": -156.7, "PBE0-D3(BJ)": -172.0, "r²SCAN-D4": -175.9}, {"member": "In(CH3)3 + SiF2 → In(SiF2CH3)(CH3)2", "note": "Its own record has doubts.", "ωB97M-V": -167.6, "PW6B95-D3(BJ)": -179.1, "PBE0-D3(BJ)": -194.2, "r²SCAN-D4": -198.3}, {"member": "Nb(CH3)3Cl2 + SiF2 → Nb(SiF2CH3)(CH3)2Cl2", "note": "Its own record has doubts.", "ωB97M-V": -153.4, "PW6B95-D3(BJ)": -162.2, "PBE0-D3(BJ)": -174.9, "r²SCAN-D4": -172.2}, {"member": "Pt(CH3)2(CO)2 + SiF2 → Pt(SiF2CH3)(CH3)(CO)2", "note": "Its own record has doubts.", "ωB97M-V": -235.0, "PW6B95-D3(BJ)": -238.5, "PBE0-D3(BJ)": -249.2, "r²SCAN-D4": -252.4}, {"member": "Pt(CH3)2(cod) + SiF2 → Pt(SiF2CH3)(CH3)(cod) (cod is 1,5-cyclooctadiene, C8H12)", "note": "Its own record has doubts.", "ωB97M-V": -248.9, "PW6B95-D3(BJ)": -256.0, "PBE0-D3(BJ)": -265.1, "r²SCAN-D4": -270.6}, {"member": "Pt(CH3)3Cp + SiF2 → Pt(SiF2CH3)(CH3)2Cp (Cp is cyclopentadienyl, C5H5)", "note": "Its own record has doubts.", "ωB97M-V": -279.8, "PW6B95-D3(BJ)": -284.1, "PBE0-D3(BJ)": -297.6, "r²SCAN-D4": -304.4}, {"member": "Pt(MeCp)(CH3)3 + SiF2 → Pt(SiF2CH3)(MeCp)(CH3)2 (MeCp is methylcyclopentadienyl, C6H7)", "note": "Its own record has doubts.", "ωB97M-V": -279.5, "PW6B95-D3(BJ)": -284.0, "PBE0-D3(BJ)": -297.8, "r²SCAN-D4": -304.3}, {"member": "Ru(CH3)Cp(CO)2 + SiF2 → Ru(SiF2CH3)Cp(CO)2 (Cp is cyclopentadienyl, C5H5)", "note": "Its own record has doubts.", "ωB97M-V": -285.3, "PW6B95-D3(BJ)": -290.8, "PBE0-D3(BJ)": -306.5, "r²SCAN-D4": -310.4}, {"member": "Si(CH3)3(N(CH3)2) + SiF2 → CH3N(CH3)Si(CH3)2SiF2CH3", "note": "Its own record has doubts.", "ωB97M-V": -117.0, "PW6B95-D3(BJ)": -133.4, "PBE0-D3(BJ)": -149.7, "r²SCAN-D4": -151.8}, {"member": "Si(CH3)4 + SiF2 → CH3Si(CH3)2SiF2CH3", "note": "Its own record has doubts.", "ωB97M-V": -117.5, "PW6B95-D3(BJ)": -133.7, "PBE0-D3(BJ)": -150.6, "r²SCAN-D4": -152.7}, {"member": "SiCl(CH3)3 + SiF2 → CH3SiCl(CH3)SiF2CH3", "note": "Its own record has doubts.", "ωB97M-V": -110.5, "PW6B95-D3(BJ)": -126.9, "PBE0-D3(BJ)": -143.5, "r²SCAN-D4": -146.0}, {"member": "SiH(CH3)3 + SiF2 → CH3SiH(CH3)SiF2CH3", "note": "Its own record has doubts.", "ωB97M-V": -118.7, "PW6B95-D3(BJ)": -134.3, "PBE0-D3(BJ)": -151.3, "r²SCAN-D4": -154.2}, {"member": "Sn(CH3)4 + SiF2 → Sn(SiF2CH3)(CH3)3", "note": "Its own record has doubts.", "ωB97M-V": -161.9, "PW6B95-D3(BJ)": -174.7, "PBE0-D3(BJ)": -190.3, "r²SCAN-D4": -194.5}, {"member": "Ta(CH3)3Cl2 + SiF2 → Ta(SiF2CH3)(CH3)2Cl2", "ωB97M-V": -131.7, "PW6B95-D3(BJ)": -146.1, "PBE0-D3(BJ)": -160.0, "r²SCAN-D4": -162.8}, {"member": "Ti(CH3)2Cp2 + SiF2 → Ti(SiF2CH3)(CH3)Cp2 (Cp is cyclopentadienyl, C5H5)", "note": "Its own record has doubts.", "ωB97M-V": -213.5, "PW6B95-D3(BJ)": -224.9, "PBE0-D3(BJ)": -236.6, "r²SCAN-D4": -230.2}, {"member": "Ti(CH3)Cl3 + SiF2 → Ti(SiF2CH3)Cl3", "note": "Its own record has doubts.", "ωB97M-V": -126.6, "PW6B95-D3(BJ)": -134.3, "PBE0-D3(BJ)": -146.6, "r²SCAN-D4": -144.5}, {"member": "W(CH3)6 + SiF2 → W(SiF2CH3)(CH3)5", "note": "Its own record has doubts.", "ωB97M-V": -200.2, "PW6B95-D3(BJ)": -212.3, "PBE0-D3(BJ)": -226.3, "r²SCAN-D4": -225.5}, {"member": "Zn(CH3)2 + SiF2 → Zn(SiF2CH3)(CH3)", "note": "Its own record has doubts.", "ωB97M-V": -155.8, "PW6B95-D3(BJ)": -166.1, "PBE0-D3(BJ)": -180.4, "r²SCAN-D4": -183.5}], "agreement": {"margin": 4.0, "all methods": {"on_each_member's_sign": {"agree": 22, "disagree": 0}, "on_each_pair's_order": {"agree": 205, "disagree": 4, "too_close_to_tell": 22}}, "PW6B95-D3(BJ) against ωB97M-V": {"on_each_member's_sign": {"agree": 22, "disagree": 0}, "on_each_pair's_order": {"agree": 212, "disagree": 0, "too_close_to_tell": 19}, "mean_difference": -11.4, "mean_absolute_difference_as_percent_of_the_mean_size": 6.8, "mean_absolute_difference_in_changes_between_members_as_percent_of_their_mean_size": 7.4}, "PBE0-D3(BJ) against ωB97M-V": {"on_each_member's_sign": {"agree": 22, "disagree": 0}, "on_each_pair's_order": {"agree": 206, "disagree": 1, "too_close_to_tell": 24}, "mean_difference": -26.0, "mean_absolute_difference_as_percent_of_the_mean_size": 15.5, "mean_absolute_difference_in_changes_between_members_as_percent_of_their_mean_size": 10.5}, "r²SCAN-D4 against ωB97M-V": {"on_each_member's_sign": {"agree": 22, "disagree": 0}, "on_each_pair's_order": {"agree": 206, "disagree": 4, "too_close_to_tell": 21}, "mean_difference": -28.1, "mean_absolute_difference_as_percent_of_the_mean_size": 16.7, "mean_absolute_difference_in_changes_between_members_as_percent_of_their_mean_size": 10.7}}}, {"quantity": "the enthalpy of the fastest path's highest saddle over the free reactants at 298 K, in kJ/mol", "methods_and_checks": ["Single points in def2-TZVPD in PySCF, on ωB97X-D3(BJ) structures (or in a few cases ωB97X-V's) that the learned potential OrbMol-v2 proposed, with harmonic thermal terms. Each is one reaction of free molecules in the gas, which was listed by rule, and the pair may react faster in another way. Against measurements on small molecules, ωB97M-V missed three of our five marks. Its reaction enthalpies are off by 7 kJ/mol on average (8%) in 27 cases with no transition metal, which passed, and by 20 (24%) in 14 with one, which missed. Its 16 rates of abstraction are off threefold on average, which passed. Its 12 other rates are off twentyfold, and their changes between like cases by 106%, which missed. The worst are its only two of transition metals: Ti(NMe2)4 with NH3 is ten million times too slow, for no known reason, and Fe(CO)4 with H2, which changes spin, 20,000 times too fast. Its 20 activation energies are off by 7 kJ/mol (42%), which missed. In that order CCSD(T), which lacks that Ti case, is off by 6%, 16%, elevenfold, eightfold and 21%. Four more cases have no calculated rate. Nearly all the rates are of silanes and germanes, and none is of Mo, W, Ru, Rh or Ir, nor of an exchange between centres, a silylation, an addition to an oxo or a transfer of O."], "members": [{"member": "Nb(CH3)3Cl2 + SiF2 → Nb(SiF2CH3)(CH3)2Cl2", "note": "Its own record has doubts.", "ωB97M-V": -6.4, "PW6B95-D3(BJ)": -10.6, "PBE0-D3(BJ)": -8.9, "r²SCAN-D4": -6.7}, {"member": "Pt(CH3)2(CO)2 + SiF2 → Pt(SiF2CH3)(CH3)(CO)2", "note": "Its own record has doubts.", "ωB97M-V": 12.4, "PW6B95-D3(BJ)": -0.2, "PBE0-D3(BJ)": -13.4, "r²SCAN-D4": -24.7}, {"member": "Pt(CH3)2(cod) + SiF2 → Pt(SiF2CH3)(CH3)(cod) (cod is 1,5-cyclooctadiene, C8H12)", "note": "Its own record has doubts.", "ωB97M-V": -25.0, "PW6B95-D3(BJ)": -35.5, "PBE0-D3(BJ)": -49.8, "r²SCAN-D4": -55.8}, {"member": "Pt(CH3)3Cp + SiF2 → Pt(SiF2CH3)(CH3)2Cp (Cp is cyclopentadienyl, C5H5)", "note": "Its own record has doubts.", "ωB97M-V": 98.2, "PW6B95-D3(BJ)": 82.1, "PBE0-D3(BJ)": 57.3, "r²SCAN-D4": 27.9}, {"member": "Pt(MeCp)(CH3)3 + SiF2 → Pt(SiF2CH3)(MeCp)(CH3)2 (MeCp is methylcyclopentadienyl, C6H7)", "note": "Its own record has doubts.", "ωB97M-V": 118.7, "PBE0-D3(BJ)": 88.3, "r²SCAN-D4": 70.1}, {"member": "Ru(CH3)Cp(CO)2 + SiF2 → Ru(SiF2CH3)Cp(CO)2 (Cp is cyclopentadienyl, C5H5)", "note": "Its own record has doubts.", "ωB97M-V": 84.8, "PW6B95-D3(BJ)": 67.7, "PBE0-D3(BJ)": 61.2, "r²SCAN-D4": 51.6}, {"member": "Si(CH3)3(N(CH3)2) + SiF2 → CH3N(CH3)Si(CH3)2SiF2CH3", "note": "Its own record has doubts.", "ωB97M-V": 119.6, "PW6B95-D3(BJ)": 100.3, "PBE0-D3(BJ)": 91.8, "r²SCAN-D4": 85.2}, {"member": "Si(CH3)4 + SiF2 → CH3Si(CH3)2SiF2CH3", "note": "Its own record has doubts.", "ωB97M-V": 141.5, "PW6B95-D3(BJ)": 123.3, "PBE0-D3(BJ)": 112.8, "r²SCAN-D4": 106.1}, {"member": "SiCl(CH3)3 + SiF2 → CH3SiCl(CH3)SiF2CH3", "note": "Its own record has doubts.", "ωB97M-V": 153.9, "PW6B95-D3(BJ)": 134.2, "PBE0-D3(BJ)": 124.4, "r²SCAN-D4": 118.0}, {"member": "SiH(CH3)3 + SiF2 → CH3SiH(CH3)SiF2CH3", "note": "Its own record has doubts.", "ωB97M-V": 135.2, "PW6B95-D3(BJ)": 116.3, "PBE0-D3(BJ)": 104.5, "r²SCAN-D4": 98.1}, {"member": "Sn(CH3)4 + SiF2 → Sn(SiF2CH3)(CH3)3", "note": "Its own record has doubts.", "ωB97M-V": 82.6, "PW6B95-D3(BJ)": 65.7, "PBE0-D3(BJ)": 57.5, "r²SCAN-D4": 48.5}, {"member": "Ti(CH3)2Cp2 + SiF2 → Ti(SiF2CH3)(CH3)Cp2 (Cp is cyclopentadienyl, C5H5)", "note": "Its own record has doubts.", "ωB97M-V": 13.6, "PW6B95-D3(BJ)": -11.9, "PBE0-D3(BJ)": -9.8, "r²SCAN-D4": -9.6}, {"member": "Ti(CH3)Cl3 + SiF2 → Ti(SiF2CH3)Cl3", "note": "Its own record has doubts.", "ωB97M-V": 11.6, "PW6B95-D3(BJ)": 4.4, "PBE0-D3(BJ)": 3.9, "r²SCAN-D4": 5.9}, {"member": "W(CH3)6 + SiF2 → W(SiF2CH3)(CH3)5", "note": "Its own record has doubts.", "ωB97M-V": 0.1, "PW6B95-D3(BJ)": -7.4, "PBE0-D3(BJ)": -6.4, "r²SCAN-D4": -5.2}, {"member": "Zn(CH3)2 + SiF2 → Zn(SiF2CH3)(CH3)", "note": "Its own record has doubts.", "ωB97M-V": 7.4, "PW6B95-D3(BJ)": -5.2, "PBE0-D3(BJ)": -14.6, "r²SCAN-D4": -24.3}], "agreement": {"margin": 4.0, "all methods": {"on_each_member's_sign": {"agree": 10, "disagree": 3, "too_close_to_tell": 2}, "on_each_pair's_order": {"agree": 89, "disagree": 9, "too_close_to_tell": 7}}, "PBE0-D3(BJ) against ωB97M-V": {"on_each_member's_sign": {"agree": 10, "disagree": 3, "too_close_to_tell": 2}, "on_each_pair's_order": {"agree": 90, "disagree": 4, "too_close_to_tell": 11}, "mean_difference": -23.3, "mean_absolute_difference_as_percent_of_the_mean_size": 34.6, "mean_absolute_difference_in_changes_between_members_as_percent_of_their_mean_size": 15.2}, "r²SCAN-D4 against ωB97M-V": {"on_each_member's_sign": {"agree": 11, "disagree": 3, "too_close_to_tell": 1}, "on_each_pair's_order": {"agree": 90, "disagree": 7, "too_close_to_tell": 8}, "mean_difference": -30.9, "mean_absolute_difference_as_percent_of_the_mean_size": 45.8, "mean_absolute_difference_in_changes_between_members_as_percent_of_their_mean_size": 25.8}, "PW6B95-D3(BJ) against ωB97M-V": {"on_each_member's_sign": {"agree": 10, "disagree": 2, "too_close_to_tell": 2}, "on_each_pair's_order": {"agree": 82, "disagree": 2, "too_close_to_tell": 7}, "mean_difference": -14.7, "mean_absolute_difference_as_percent_of_the_mean_size": 23.1, "mean_absolute_difference_in_changes_between_members_as_percent_of_their_mean_size": 9.3}}}]}